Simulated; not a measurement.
{"film": "amorphous In–Ga–Zn oxide (In:Ga:Zn = 10:1:1)", "defect": "one H in an oxygen vacancy", "series": "Single H atoms in oxygen vacancies in amorphous In–Ga–Zn oxide (In:Ga:Zn = 10:1:1), from site to site", "method": "Plane-wave PAW DFT in our DFT code, at the one k-point (¼, ¼, ¼) and at the film's own fixed lattice. r²SCAN found the structures, with the middle of a smooth cutoff at 330 eV in the searches and then at 540 eV. HSE06, DD-PBE0 and HISS are single points at those structures, at 510 eV. DD-PBE0 has 1/ε∞ = 0.25 of exact exchange, by the film's calculated ε∞, and HISS is a double range-separated hybrid. An even number of electrons was relaxed without spin, and then tested for a lower magnetic state in r²SCAN, but in the hybrids only at saddles with a narrow gap. \"HSE06, relaxed\" is no single point, but has each structure converged again in HSE06. At each charge DFT relaxed starting structures about the site, and for a full shell that stayed there a learned potential proposed more. The lowest form at the site was taken, which needn't be the lowest in the cell. Where hops were searched, it then settled, step by step, into any lower minimum that it reaches with its electrons kept, either over less than 0.2 eV or, if that minimum is no hop away, by a way no higher than its lowest hop. Values are for the settled form unless they say otherwise. Only forms with the H on metal were searched, and a hydroxyl beside trapped electrons may lie lower. Further electrons count as the defect's if a metal within 4.2 Å of the H has a good share of them, so their trap may be a new bond beside it. Some starts at −1 moved metals or an O by 1 to 3 Å to make room for one, and how fast such a form arises is unknown. The learned potential followed up only the first round of those starts, and only where that gave a new or lower form. A hop moves an O or H by over 1.5 Å to another site, or changes what an H is bonded to. It keeps any trapped electrons at every minimum and saddle on its way, and in r²SCAN has a barrier back of at least 0.15 eV. Its barrier is r²SCAN's highest saddle over the start, with no zero-point energy or correction for images. Where it has several, those within 0.1 eV of that one were tested too, and some lower ones, as where its prefactor is large. Its rate adds the waiting time over any of them that lengthens the wait by a quarter or more in some method. An untested one may still be the slowest. A rate is along that one way, and counts no time in any minimum but the start. A hop's end may fall further. A single hop may be undone, so these aren't the activation energies of diffusion. Climbing-image nudged elastic bands (NEBs) ran towards the likeliest neighbouring minima. A saddle was sought at each hump, and any that converged was relaxed down both sides, until saddles, or NEBs with no hump, joined the two ends, or a few rounds had run. The lowest hops found are given, with each sort of end in turn. Rates are from harmonic transition-state theory with quantum modes and no thermal expansion, times Skodje and Truhlar's tunnelling factor for a parabolic barrier. A prefactor is one saddle's rate divided by exp(−barrier/kT), so it includes the zero-point energy, which the barrier leaves out. Every method's rate has r²SCAN's prefactor, in which any other mode within 15 cm⁻¹ of zero counts as 15. The modes are the whole cell's, at the lower cutoff. Structures and charges are r²SCAN's. In, Ga and Zn count as bonded to O within 2.65, 2.35 and 2.5 Å, and to H within 2.45, 2.2 and 2.25. A bond to O is broken or made if it passes that by 0.15 Å on both sides. Coordinates are in Å from the O, the vacant site, the H or the middle of two H.", "film's_making": "The film is modelled by 7 cubic, periodic and stoichiometric cells of 177 atoms, with no surface and no hydrogen of their own. A learned potential cooled each from a melt, at 30 K/ps from 1,900 to 700 K, at no pressure. Most compositions were cooled more slowly, but those like this one then tend to crystallise. 1 more of this film's cells was dropped for beginning to crystallise. r²SCAN relaxed the cells to zero pressure, though a cube keeps a shear stress of about 1 GPa, and aged them: it put a vacancy (neutral, and +2) or a proton at each O, or a hydride beside each metal atom, relaxed, undid that and relaxed again, and kept any form that was over 0.04 eV lower with no O–O or metal–metal bond. A wider search can still find lower ones. A sputtered or ALD film isn't made so, and its structure may differ.", "known_errors": "At 34 sites r²SCAN's search was repeated with twice the effort and another seed. Of their 50 lowest barriers, 37 stayed within 0.05 eV. The rest moved by a median of 24%, and three several-fold, mostly as the defect began in another form. At the full cutoff and with opposite finite differences, 12 hops' r²SCAN prefactors moved by 0.08 of a decade (root mean square; 20%), but the harmonic approximation itself wasn't tested. Converged again in cells eight times as large, in r²SCAN at the lower cutoff, 61 barriers moved by 0.10 eV (root mean square; 12% of their mean), and most where the defect rearranges the film widely. Nine more had saddles whose filled level lay over r²SCAN's conduction edge or within 0.3 eV of it, and at least four of those ionised. Even with their electrons kept at the defect, the nine fell by 25% on average (17% in HSE06 at those structures), and two by over 75%. At the same structures, 31 r²SCAN barriers differed in VASP by 0.05 eV (root mean square; 6%). Against the RPA at the same structures, 36 barriers of defects with H were on average 12% lower in r²SCAN, and 7 to 8% in HSE06 and DD-PBE0, while HISS's scattered by 12%. For 24 of bare vacancies, the root mean square difference was 5% in HSE06 and DD-PBE0, 10% in r²SCAN and 14% in HISS.", "lab_check": "We found no measured barrier or rate that is known to be this defect's, so these values are unchecked. Models of films' anneals and transistors' drift that were built on like calculations have missed their tests against measurements.", "cell": {"atoms": "In60 Ga6 Zn6 O105", "side_Å": 13.43, "film's_density_g/cm³": 6.57}, "site": "cell 7, site 153 (InGaZn), an O that was chosen at random, apart from its cell's others", "charges": [{"charge": "+1", "start": {"vacant_O_site_in_the_perfect_film": {"its_metals_(and_how_many_O_each_has)": "Ga at 1.83 Å (5 O), Zn at 1.94 Å (4 O), In at 2.13 Å (6 O)", "Bader_charge_e": -1.31, "electron's_potential_energy_over_the_mean_at_O_eV": 0.63}, "hydrogen_is": "H on metal", "hydrogen": [{"nearest_O_Å": 2.509, "its_metals": "Ga at 1.79 Å (4 O), Zn at 2.03 Å (4 O), In at 2.20 Å (5 O)", "Bader_charge_e": -0.5}]}, "search": "36 relaxations at neighbouring places, 8 NEBs and 7 saddles", "ionising": "It can give electrons to the conduction band, as it becomes a hydroxyl. In r²SCAN the lowest such way found has its top 1.14 eV over the start. That is only an upper bound, and has no rate, since the band lies well over its true edge at this k-point. That way is lower than any hop that was found at this charge, so in r²SCAN it would probably ionise first.", "hops": [{"hop": "from H on metal to a hydroxyl", "saddles_on_the_way": 1, "H_moves_Å": [2.91], "film's_change": {"furthest_move": "O by 0.86 Å", "move_over_0.5_Å": "4 O and 2 In", "bonds_broken": "4 In–O and 1 Ga–O", "bonds_made": "1 In–O"}, "saddle": {"its_unstable_mode_moves_most": "H", "hydrogen": [{"nearest_O_Å": 1.448, "next_O_Å": 2.73, "between_those_O_Å": 3.48, "nearest_O's_metals": "Zn at 2.07 Å (4 O), In at 2.07 Å (5 O), In at 2.45 Å (6 O)", "its_metals": "Ga at 1.65 Å (3 O), Zn at 2.09 Å (4 O)", "Bader_charge_e": -0.04}], "atoms_within_3.5_Å_of_the_moving_H_xyz": "H 0.00 0.00 0.00; O -1.09 0.58 0.75; Ga 0.74 -1.40 -0.45; Zn 0.56 1.82 0.86; O -0.83 -2.37 -1.07; O 0.88 -2.49 1.11; O 1.37 0.90 2.45; In -1.61 -0.51 2.44; In -2.16 2.15 -0.80; In -2.51 -1.36 -1.43; O -0.41 3.22 -0.13; O -1.00 1.81 -2.55; O 1.86 -2.34 -1.52; O 2.42 2.48 0.46", "imaginary_wavenumber_cm⁻¹": 1046}, "end": {"hydrogen_is": "a hydroxyl", "hydrogen": [{"nearest_O_Å": 0.98, "next_O_Å": 1.75, "between_those_O_Å": 2.72, "nearest_O's_metals": "In at 2.07 Å (5 O), Zn at 2.21 Å (4 O)", "Bader_charge_e": 0.58}], "trapped_electrons": {"of_the_highest_filled_level": "Ga with 3 O has 28% (and gains 0.88 e), Zn with 4 O has 15% (and gains 0.24 e)", "closest_of_those_metals": "Ga–Zn at 2.62 Å, against 3.10 in the perfect film"}}, "end_over_the_start_eV": {"r²SCAN": 0.25, "HSE06": -0.09, "DD-PBE0": -0.09, "HISS": -0.28}, "barrier_eV": {"r²SCAN": 1.29, "HSE06": 1.2, "DD-PBE0": 1.21, "HISS": 1.17}, "barrier's_range_across_methods": {"eV": 0.12, "percent_of_their_mean": 10}, "repeats": [{"method": "Exact exchange with RPA correlation in our DFT code, on r²SCAN's orbitals, with a screening cutoff of 200 eV and at the same k-point and structures. The program warns of so coarse a mesh, but in one InGaZnO₄ cell a 2×2×2 one moved a level and two barriers by under 0.01 eV (about 1% of a barrier).", "barrier_eV": 1.32}], "zero-point_change_eV": 0.03, "rates": {"100 °C": {"prefactor_THz": 21.0, "log10_of_the_rate_per_second": {"r²SCAN": -4.0, "HSE06": -2.9, "DD-PBE0": -3.1, "HISS": -2.4}, "range_in_decades": 1.6, "H's_rate_over_D's": 2.1}, "250 °C": {"prefactor_THz": 17.0, "log10_of_the_rate_per_second": {"r²SCAN": 0.9, "HSE06": 1.6, "DD-PBE0": 1.5, "HISS": 2.0}, "range_in_decades": 1.1, "H's_rate_over_D's": 1.6}, "400 °C": {"prefactor_THz": 16.0, "log10_of_the_rate_per_second": {"r²SCAN": 3.6, "HSE06": 4.2, "DD-PBE0": 4.1, "HISS": 4.5}, "range_in_decades": 0.9, "H's_rate_over_D's": 1.5}}}, {"hop": "H moves among the metals", "saddles_on_the_way": 1, "H_moves_Å": [3.25], "film's_change": {"furthest_move": "O by 1.41 Å", "move_over_0.5_Å": "2 O and 1 In", "bonds_broken": "5 In–O", "bonds_made": "2 In–O"}, "saddle": {"its_unstable_mode_moves_most": "H", "hydrogen": [{"nearest_O_Å": 2.409, "its_metals": "In at 1.79 Å (4 O)", "Bader_charge_e": -0.37}], "atoms_within_3.5_Å_of_the_moving_H_xyz": "H 0.00 0.00 0.00; In 1.79 -0.07 -0.09; O -1.58 -0.59 -1.72; O 0.53 -0.45 2.40; Ga -2.53 -0.12 -0.24; O 1.66 2.01 0.46; O 1.33 -0.90 -2.12; O -2.17 -1.36 1.07; In -0.35 -2.21 1.70; In 0.49 2.88 -1.18; In -0.25 0.01 -3.25; O 1.91 -2.81 0.11; O 0.82 1.76 -2.80", "imaginary_wavenumber_cm⁻¹": 146}, "end": {"hydrogen_is": "H on metal", "hydrogen": [{"nearest_O_Å": 2.547, "its_metals": "In at 1.79 Å (4 O), In at 1.98 Å (5 O)", "Bader_charge_e": -0.42}]}, "end_over_the_start_eV": {"r²SCAN": 0.95, "HSE06": 0.79, "DD-PBE0": 0.79, "HISS": 0.61}, "barrier_eV": {"r²SCAN": 1.41, "HSE06": 1.37, "DD-PBE0": 1.37, "HISS": 1.35}, "barrier's_range_across_methods": {"eV": 0.06, "percent_of_their_mean": 4}, "zero-point_change_eV": 0.01, "rates": {"100 °C": {"prefactor_THz": 2.8, "log10_of_the_rate_per_second": {"r²SCAN": -6.7, "HSE06": -6.1, "DD-PBE0": -6.1, "HISS": -5.8}, "range_in_decades": 0.8, "H's_rate_over_D's": 1.1}, "250 °C": {"prefactor_THz": 3.3, "log10_of_the_rate_per_second": {"r²SCAN": -1.1, "HSE06": -0.7, "DD-PBE0": -0.7, "HISS": -0.5}, "range_in_decades": 0.6, "H's_rate_over_D's": 1.1}, "400 °C": {"prefactor_THz": 3.6, "log10_of_the_rate_per_second": {"r²SCAN": 2.0, "HSE06": 2.3, "DD-PBE0": 2.3, "HISS": 2.4}, "range_in_decades": 0.5, "H's_rate_over_D's": 1.1}}}], "notes": ["At the start, relaxing in HSE06 led to another structure, with a move of 0.7 Å, so that has no value."]}], "note_on_the_runs": "A run of rough relaxations has up to four, with the time of all and the steps of the longest.", "run_times": ["rough r²SCAN relaxations of a search, in our DFT code, 9 runs (177 atoms): 290 to 460 s each on 8 vCPUs (AMD EPYC).", "rough r²SCAN bands, with their saddles and descents, in our DFT code, 8 runs (177 atoms): 132 to 1,325 s each on 8 vCPUs (AMD EPYC).", "r²SCAN saddle search and single point, in our DFT code, 3 runs (177 atoms): 310 to 363 s each on 8 vCPUs (AMD EPYC).", "single points in HSE06, DD-PBE0, HISS, with the search for lower states, in our DFT code, 4 runs (177 atoms): 39 to 99 s each on one H200.", "HSE06 saddle search and single point, in our DFT code, 2 runs (177 atoms): 32 to 33 s each on one H200.", "r²SCAN relaxation and single point, in our DFT code, 2 runs (177 atoms): 218 to 334 s each on 8 vCPUs (AMD EPYC, Intel Xeon).", "HSE06 relaxation and single point, in our DFT code, 2 runs (177 atoms): 22 to 24 s each on one H200.", "the whole cell's rough r²SCAN force constants, by finite differences, in our DFT code, 3 runs (177 atoms): 201 to 232 s each on one H200.", "single point with r²SCAN, then the RPA, in our DFT code, 2 runs (177 atoms): 111 s each on one H200."]}